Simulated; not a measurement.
{"property": "segregation of a dopant, solute or vacancy to a planar fault", "host": "ZnSe", "host_structure": "zinc-blende", "fault": "intrinsic stacking fault on (1 1 1)", "guest": "Br on a site of Se, at a charge of +1", "series": ["Guests on sites of Se at the intrinsic stacking fault on (1 1 1) in zinc-blende ZnSe"], "definition": "A segregation energy is that of the cell with the guest at a site, less that with it at the reference, 12.7 Å from the fault's middle. A negative one means that the fault binds the guest. The cell has a uniform background of opposite charge, and no free carriers. The record is for this charge alone, which needn't be the stable one. The fault is polar: in r²SCAN an electron's potential energy steps by +0.013 eV across it, as the height rises towards the cation face. So a positive guest lies 0.013 eV higher anywhere below the fault, until free carriers screen the step. Its energies are shifted to count from the crystal on the other side, with the repeated cell's own field taken out. Every method takes r²SCAN's step, so they agree more than they otherwise would.", "method": "r²SCAN, with plane waves and PAW, in a fixed periodic cell of 192 sites, in which the faults lie 26 Å apart and the guest 13.9 Å from its images. The learned potential PET-MAD, which knows no charge, relaxed 20 starts, with the guest or its neighbours pushed off each site. r²SCAN relaxed every atom, from each ideal site, shaken and without symmetry. The plane waves faded out smoothly about a cutoff of 450 eV, with Gaussian smearing of 0.01 eV, and energies are taken to zero width. The k-mesh was 2×2×1, shifted off Γ. The DFT code's search for lower electronic states ran on each final structure, and included magnetic ones. HSE06 and PBEsol repeated the main sites as single points on r²SCAN's structures, at 300 and 300 eV. The structures were scaled by 0.994 for PBEsol, which brings the pure host to that functional's own volume. There is no spin–orbit coupling, and no vibration or temperature. Neighbours are listed out to 2.99 Å, or to 1.22 times the nearest one's distance if that is more.", "known_errors": "No segregation energy has been checked against a measurement. Wider or longer cells moved ten guests' energies by 0.003 eV (3%) on average, and at most by 0.019. A search with about three times the starts, and harder shakes, changed one of 32 cases drawn at random by over 0.01 eV: an interstitial H, by 0.08. None of those guests had a lone pair.", "segregation_energy_on_the_site_nearest_the_fault's_middle_eV": {"r2SCAN": -0.011, "HSE06": -0.005, "PBEsol": -0.01}, "agreement": "A method is within 0.01 of zero, so the sign is unsure. They span 0.006, or 69% of their mean size.", "lowest_site_near_the_fault": {"height_ang": 2.87, "segregation_energy_eV": {"r2SCAN": -0.013, "HSE06": -0.011, "PBEsol": -0.012}}, "sites": [{"height_ang": -0.41, "segregation_energy_eV": {"r2SCAN": -0.011, "HSE06": -0.005, "PBEsol": -0.01}, "r2SCAN": {"without_the_guest": {"stacking": "hexagonal", "neighbours_ang": "4 Zn at 2.457", "bader_charge_e": -0.84}, "neighbours_ang": "3 Zn at 2.699, 1 Zn at 2.710", "move_off_the_site_ang": 0.0, "bader_charge_e": -0.59, "gap_on_a_mesh_that_misses_the_band_edges_eV": 2.53}}, {"height_ang": 2.87, "segregation_energy_eV": {"r2SCAN": -0.013, "HSE06": -0.011, "PBEsol": -0.012}, "r2SCAN": {"without_the_guest": {"stacking": "hexagonal", "neighbours_ang": "4 Zn at 2.455", "bader_charge_e": -0.84}, "neighbours_ang": "3 Zn at 2.696, 1 Zn at 2.713", "move_off_the_site_ang": 0.0, "bader_charge_e": -0.59, "gap_on_a_mesh_that_misses_the_band_edges_eV": 2.53}}, {"height_ang": -3.69, "segregation_energy_eV": {"r2SCAN": 0.008}, "r2SCAN": {"without_the_guest": {"stacking": "cubic", "neighbours_ang": "4 Zn at 2.455", "bader_charge_e": -0.84}, "neighbours_ang": "3 Zn at 2.699, 1 Zn at 2.705", "move_off_the_site_ang": 0.0, "bader_charge_e": -0.59, "gap_on_a_mesh_that_misses_the_band_edges_eV": 2.5}}, {"height_ang": -10.24, "segregation_energy_eV": {"r2SCAN": 0.012}, "r2SCAN": {"without_the_guest": {"stacking": "cubic", "neighbours_ang": "4 Zn at 2.454", "bader_charge_e": -0.84}, "neighbours_ang": "3 Zn at 2.696, 1 Zn at 2.705", "move_off_the_site_ang": 0.0, "bader_charge_e": -0.59, "gap_on_a_mesh_that_misses_the_band_edges_eV": 2.46}}, {"height_ang": 12.69, "role": "the reference", "stands_at_eV": 0.0, "r2SCAN": {"without_the_guest": {"stacking": "cubic", "neighbours_ang": "4 Zn at 2.454", "bader_charge_e": -0.84}, "neighbours_ang": "3 Zn at 2.695, 1 Zn at 2.705", "move_off_the_site_ang": 0.0, "bader_charge_e": -0.59, "gap_on_a_mesh_that_misses_the_band_edges_eV": 2.46}}], "clean_fault_r2SCAN": {"energy_mJ_per_m2": 18.9, "expansion_along_the_normal_ang": 0.024, "volume_for_each_site_ang3": 22.77}, "perfect_crystal_r2SCAN": {"space_group": "F-43m (216)", "unstrained_cell_to_which_the_indices_refer": {"a_ang": 5.667, "b_ang": 5.667, "c_ang": 5.667, "alpha": 90.0, "beta": 90.0, "gamma": 90.0}, "bulk_modulus_at_fixed_shape_and_sites_GPa": 65, "unstrained_gap_eV": 1.88}, "structures_r2SCAN": {"about": "The atoms are those nearest the guest, in Å from it, with z along the fault's normal.", "cell_ang": [[12.021, -6.94, 0.0], [0.0, 13.88, 0.0], [0.0, 0.0, 26.197]], "at_a_height_of_-0.41_ang": ["Br 0.000 0.000 0.000", "Zn 2.202 1.271 0.905", "Zn 0.000 -2.543 0.904", "Zn -2.202 1.271 0.904", "Zn 0.000 0.000 -2.710", "Se -2.026 -3.475 -0.011", "Se -4.022 -0.018 -0.011", "Se -1.996 3.492 -0.011", "Se 1.996 3.492 -0.011", "Se 4.023 -0.018 -0.011", "Se 2.027 -3.475 -0.011", "Se 2.025 1.169 -3.286", "Se 0.000 -2.338 -3.286", "Se -2.024 1.169 -3.286", "Se 2.009 1.159 3.305", "Se 0.000 -2.319 3.305", "Se -2.008 1.159 3.305", "Zn 0.000 0.000 4.114"], "at_the_reference": ["Br 0.000 0.000 0.000", "Zn -2.200 -1.270 0.902", "Zn 0.000 2.540 0.902", "Zn 2.200 -1.270 0.902", "Zn 0.000 0.000 -2.705", "Se 2.023 3.476 -0.013", "Se 4.022 0.014 -0.013", "Se -1.998 -3.490 -0.013", "Se 1.999 -3.490 -0.013", "Se -4.022 0.014 -0.012", "Se -2.023 3.476 -0.013", "Se -1.999 -1.154 3.297", "Se 0.000 2.308 3.297", "Se 1.999 -1.154 3.297", "Se 2.024 1.169 -3.279", "Se 0.000 -2.338 -3.279", "Se -2.024 1.169 -3.279"]}, "run_times": ["r²SCAN relaxation of the perfect crystal, in the DFT code (2 atoms): 9 s on 8 vCPUs (AMD EPYC).", "r²SCAN relaxation of a fault, with single points of it and of the perfect crystal, in the DFT code, 2 runs (16 to 28 atoms): 96 to 167 s each on 16 vCPUs (AMD EPYC).", "a search of a guest's sites and forms on the learned potential PET-MAD (192 atoms): 57 s on 16 vCPUs (Intel Xeon).", "r²SCAN runs of the wide cell without a guest, in the DFT code, 2 runs (192 atoms): 49 to 373 s each on 16 vCPUs (AMD EPYC).", "r²SCAN relaxation and single point of a guest at one site, in the DFT code, 5 runs (192 atoms): 501 to 864 s each on 16 vCPUs (AMD EPYC).", "HSE06 single points on r²SCAN's structures, in the DFT code (192 atoms): 80 s on one H100.", "PBEsol search for the perfect crystal's volume, in the DFT code (2 atoms): 4 s on 8 vCPUs (AMD EPYC).", "PBEsol single points on r²SCAN's structures, in the DFT code, 3 runs (192 atoms): 286 to 403 s each on 16 vCPUs (AMD EPYC, Intel Xeon)."]}